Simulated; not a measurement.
{"formula": "Ni6Ge5", "space_group": "C2/m", "property": "orbital make-up of the electronic states", "method": {"name": "r²SCAN, with Löwdin's projections of the states", "program": "our DFT code", "known_error": "In our tests on 61 crystals, our DFT code and VASP agreed within 0.05 eV on a centre and 1 point on a share nine times in ten, but another choice of orbitals often changes a share by 10 to 60% of itself, and typically moves a centre by 0.1 eV, or by 0.3 for an early metal's d and 0.7 for a metal's p."}, "notes": ["Our DFT code projects the states on free atoms' orbitals, made orthogonal by Löwdin's method, and our own script averages over energy, so counts and shares are approximate.", "A shell's centre is the mean energy of the middle 80% of its filled states, over all its element's atoms, and its marks are the means around their 10% and 90% points. Its count includes its share of the bonds, so a formally empty shell has one too.", "Energies are from the Fermi level, and states are counted down to −12 eV, or −17 for Ge 4s and Ge 4p. A shell may have gaps between its marks, so its centre is a mean and needn't be a level. Weight in a distant band can pull a mark far out, and the centre too.", "Densities of states are of both spins, and are converged to about 5%, except beside narrow peaks and in dips. Those at the Fermi level are averaged over about 0.1 eV, so beside a steep edge they take in its tail.", "The rest of the states lies in shells that aren't named, such as most elements' outer s, or in no orbital, as between the atoms. Most metals' empty p shells aren't projected on, so their neighbours' counts and shares take in part of that weight."], "values": {"filled_shells": {"Ni 3d": {"electrons_per_atom": 8.9, "centre_eV": -2.34, "lower_mark_eV": -4.2, "upper_mark_eV": -1.0}, "Ge 4s": {"electrons_per_atom": 1.5, "centre_eV": -9.46, "lower_mark_eV": -12.1, "upper_mark_eV": -4.0}, "Ge 4p": {"electrons_per_atom": 2.9, "centre_eV": -4.54, "lower_mark_eV": -8.7, "upper_mark_eV": -1.4}}, "states_at_the_fermi_level_per_eV_per_atom": 0.29, "mean_states_per_eV_per_atom_in_ranges_from_the_fermi_level": {"−1.5 to 0 eV": 0.93, "−0.3 to 0 eV": 0.4, "0 to 0.3 eV": 0.29, "0 to 1.5 eV": 0.36}, "shares_at_the_fermi_level_percent": {"Ni 3d": 59, "Ge 4p": 29, "Ge 4s": 6, "the rest": 5}, "states_at_the_fermi_level_per_eV_per_atom_of_its_element": {"Ni 3d": 0.32, "Ge 4s": 0.04, "Ge 4p": 0.19}}, "structure": {"cell": {"a": 10.048, "b": 7.65, "c": 7.499, "beta": 105.35}, "sites": [["Ni", "4e", 0.25, 0.25, 0], ["Ni", "4g", 0, 0.2479, 0], ["Ni", "4i", 0.1061, 0, 0.4551], ["Ni", "4i", 0.4736, 0, 0.248], ["Ni", "8j", 0.196, 0.2739, 0.321], ["Ge", "4i", 0.1403, 0, 0.1251], ["Ge", "4i", 0.3478, 0, 0.9062], ["Ge", "4i", 0.3426, 0, 0.4709], ["Ge", "8j", 0.0688, 0.2014, 0.7085]], "relaxed_in": "r²SCAN", "starting_structure": "a guess, made by putting other elements into another crystal's structure, and relaxing or resizing it with learned potentials"}, "ground_state": {"method": "r²SCAN", "program": "our DFT code", "energy_above_hull_meV_per_atom": 69, "magnetic_order": "none"}, "notes_on_the_results": {"notes": ["Within 1.5 eV of the Fermi level the density of states, per eV and atom and averaged over about 0.1 eV, is highest (2.15) at −1.45 eV. Within 1.5 eV of the Fermi level it is lowest (0.27) at +0.10 eV."]}, "run_times": {"this_property": ["Our DFT code, r²SCAN single point with density of states (22 atoms, 180 k-points, 1,089-point k-mesh for the density of states): 1.8 min on 16 vCPUs (AMD EPYC)."]}}